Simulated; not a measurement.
{"formula": "TlLuSiS4", "space_group": "P2_12_12_1", "property": "Bader charges", "method": {"name": "r²SCAN, with Bader's analysis of the density", "program": "our DFT code", "known_error": "In our tests on over 100 crystals, our DFT code's and VASP's mean charges of an element differed by 0.01 e in the median, and by about 0.3 e at most, in perchlorates, where our DFT code's match a calculation with all the electrons."}, "notes": ["A Bader charge is not an oxidation state: in a salt it's usually smaller, and in an alloy it also counts how the atoms share the space.", "Our own script averages the atoms' charges, and gives any maximum of the density on a bond between two like atoms of a non-metal or metalloid to those atoms.", "The values leave out spin–orbit coupling.", "The remaining notes are on the crystal's structure and ground state.", "The gap in r²SCAN is typically 20 to 30% too narrow, by our tests.", "With spin–orbit coupling a gap in r²SCAN is usually too narrow, so it needn't be nearer the real one than the gap without."], "caution": "The crystal's structure or ground state is in some doubt; see the notes after the results.", "structure": {"cell": {"a": 6.301, "b": 6.555, "c": 16.599}, "sites": [["Tl", "4a", 0.0441, 0.0028, 0.0359], ["Lu", "4a", 0.21, 0.9807, 0.7744], ["Si", "4a", 0.2094, 0.4806, 0.1645], ["S", "4a", 0.0564, 0.9808, 0.4118], ["S", "4a", 0.0656, 0.7534, 0.6426], ["S", "4a", 0.1009, 0.4204, 0.2834], ["S", "4a", 0.1019, 0.2521, 0.6532]], "relaxed_in": "r²SCAN", "starting_structure": "a guess, made by putting other elements into another crystal's structure, and relaxing or resizing it with learned potentials"}, "values": {"mean_charges_e": {"Tl": 0.72, "Lu": 2.02, "Si": 2.71, "S": -1.36}, "mean_basin_volumes_Å3": {"Tl": 32.8, "Lu": 14.1, "Si": 5.3, "S": 29.8}}, "ground_state": {"method": "r²SCAN", "program": "our DFT code", "energy_above_hull_meV_per_atom": 0, "magnetic_order": "none"}, "notes_on_the_results": {"notes": ["The remaining notes are on the crystal's structure and ground state.", "The ground state's band edges weren't searched for again with spin–orbit coupling, so its gap with that may be too wide."]}, "run_times": {"this_property": ["Our DFT code, r²SCAN single point with Bader charges (28 atoms, 60 k-points): 49 s on 16 vCPUs (Intel Xeon)."]}}